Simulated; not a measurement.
{"material": "P4/nmm Ba₂OTe(001) on P-4m2 AlInP₂(001) [zincblende (100)]", "family": "junctions of semiconductors and insulators", "design": {"substrate": "AlInP2", "film": "Ba2OTe", "fit": 1}, "method": "One abrupt interface between two stoichiometric slabs in vacuum, at 0 K, with the film strained to the substrate. Indices are on the axes of each space group's standard setting. Each crystal was relaxed beforehand in r²SCAN+rVV10 in VASP. The learned potential PET-MAD ranked its faces and endings, and with D3 chose the arrangement, and but for magnetic metals and some other magnets set the film's thinning and inner displacements and each slab's far face, which DFT holds as they are. r²SCAN+rVV10 in our DFT code (PAW, 480 eV, dipole correction) relaxed up to 6 Å on each side of the interface, and the same atoms of each slab alone, for up to three pairs of endings. The values are those of the pair with the highest work of separation less the cost of its two cuts, which is the potential's less what the bare slabs gain in DFT. Band edges are those of the unstrained bulk crystals in HSE06, plus any spin–orbit shift from r²SCAN in VASP, lined up by the atoms' potentials in each slab's middle, and followed to the interface along any field there.", "check_against_measurements": {"summary": "The valence offsets were compared with published measurements on 103 pairs, whatever face was measured, and the conduction offsets on 40, many of them derived from measured gaps. They were 0.91 and 0.93 eV off (root mean square). Half of the valence offsets were within 0.38 eV, but 19 missed by over 1 eV, and the worst by 3.9 eV. Sorted afterwards, those with a face that is said to be made neutral by a partly filled plane, or with a warning of a field, did no better than predicting no change, and those with a gap of over 6 eV were about 1.2 eV off. The work and the dipole are unchecked. About a fifth of the library was added after this comparison: most of its magnets, ordered alloys and semimetals, every crystal of over 24 atoms, and those with Pr, Nd or a noble gas.", "properties": {"valence offset": {"bar": "missed, with a mean error in a change of 0.92 eV, against a bar of 0.35 and 1.76 for predicting no change", "least_change_taken_as_resolved": "0.95 eV"}, "conduction offset": {"bar": "missed, with a mean error in a change of 0.70 eV, against a bar of 0.35 and 1.42 for predicting no change", "least_change_taken_as_resolved": "0.95 eV"}}}, "warnings": ["Under this face, AlInP₂'s ordered cell has planes with unlike shares of In and Al, where a random alloy's are alike. So its bare levels and the values belong to this ordering and ending, and needn't be the alloy's.", "AlInP₂ is a small ordered cell, which stands for a crystal whose mixed atoms are usually disordered. Its gap and band edges may differ from a random one's by a few tenths of an eV.", "Nothing tests how far the two crystals would react in time, or whether this interface could be grown. Other faces, endings or oxygen contents can give very different values."], "caution": "Some of these results are doubtful; see the notes after them.", "substrate": {"formula": "AlInP2", "space_group": "P-4m2", "lattice_lengths_A": [4.0, 4.0, 5.688], "face": "(001)", "cells_in_the_ending": 2, "outer_planes_before_relaxing": "In, P₂ at 1.5 Å, Al₂ at 2.8 Å", "on_the_relaxed_bare_face": "each element's outermost atom lies at a depth of 0.0 Å for In, 0.3 Å for P and 1.7 Å for Al", "hse06_gap_eV": 2.19, "r2scan_rvv10_gap_without_spin_orbit_coupling_eV": 1.84, "spin_orbit_coupling_included": true, "bare_ionisation_energy_eV": 5.24, "bare_electron_affinity_eV": 3.06}, "film": {"formula": "Ba2OTe", "space_group": "P4/nmm", "lattice_lengths_A": [5.042, 5.042, 9.982], "face": "(001)", "cells_in_the_ending": 1, "outer_planes_before_relaxing": "Ba, Te at 0.4 Å, O at 2.4 Å", "on_the_relaxed_bare_face": "each element's outermost atom lies at a depth of 0.0 Å for Ba, 0.3 Å for Te and 2.4 Å for O", "note": "The lattice lengths are the unstrained crystal's, and the bare levels the strained film's.", "hse06_gap_eV": 2.42, "r2scan_rvv10_gap_without_spin_orbit_coupling_eV": 2.1, "spin_orbit_coupling_included": true, "bare_ionisation_energy_eV": 4.42, "bare_electron_affinity_eV": 2.0}, "fit": "5 cells of Ba₂OTe(001) on 8 of AlInP₂(001), with [2-10] along [110], in 128.0 Å² and 208 atoms; the film is strained by +0.4% and +0.4% in the plane and +0.1% along its normal", "values": {"valence_offset_eV": -0.47, "conduction_offset_eV": -0.24, "work_of_separation_J_per_m2": 0.55, "shortest_distance_across_A": 2.87, "interface_dipole_eV": -1.3, "alignment": "staggered (type II), with the lower conduction edge in Ba₂OTe and the higher valence edge in AlInP₂"}, "standard_errors": {}, "definitions": {"valence_offset_eV": "The film's valence edge less the substrate's.", "conduction_offset_eV": "The film's conduction edge less the substrate's.", "work_of_separation_J_per_m2": "The energy to part the interface into two relaxed slabs, with the film still strained.", "shortest_distance_across_A": "The shortest distance between an atom of the substrate and one of the film.", "interface_dipole_eV": "How far joining raises the film's levels against the substrate's, from where a common vacuum level puts them."}, "search": ["the learned potential PET-MAD, with D3's dispersion, relaxed 32 placings, and has a work of separation of 0.55 J/m² for this one", "AlInP₂(001) is made neutral by a partly filled outer plane, and ends, before relaxing and in 2 cells of its face, in In, P₂ at 1.5 Å, Al₂ at 2.8 Å", "Ba₂OTe ends, before relaxing and in one cell of its face, in Ba, Te at 0.4 Å, O at 2.4 Å", "AlInP₂'s indices are on its ordered cell's axes, and its (001) is the (100) face of its parent zincblende"], "other_endings": [], "bonding": "shortest distance across 2.87 Å (Te–In, the film's atom first); contacts within 1.17 times their covalent radii and 0.7 Å of both atoms' shortest: Te–In 2.3 per nm² at 2.87–2.93 Å, Ba–P 4.7 per nm² at 3.36–3.71 Å, Ba–In 2.3 per nm² at 3.54–3.69 Å", "structure": {"cell_A": [[7.999, 7.999, 0.0], [-7.999, 7.999, 0.0], [0.0, 0.0, 53.76]], "symbols": "In P P Al Al P P In In P P Al Al P P In In P P Al Al P P In In P P Al Al P P In In P P Al Al P P In In P P Al Al P P In In P P Al Al P P In In P P Al Al P P In In P P Al Al P P In In P P Al Al P P In In P P Al Al P P In In P P Al Al P P In In P P Al Al P P In In P P Al Al P P In In P P Al Al P P In In P P Al Al P P In Ba Te O Ba Ba O Te Ba Ba Te O Ba Ba O Te Ba Ba Te O Ba Ba O Te Ba Ba Te O Ba Ba O Te Ba Ba Te O Ba Ba O Te Ba Ba Te O Ba Ba O Te Ba Ba Te O Ba Ba O Te Ba Ba Te O Ba Ba O Te Ba Ba Te O Ba Ba O Te Ba Ba Te O Ba Ba O Te Ba", "substrate_atoms": 128, "positions_from_the_learned_potential_A": [[-0.0, 0.01, 6.97], [-0.0, 5.65, 7.27], [-0.0, 2.36, 7.27], [2.0, 2.0, 8.63], [2.0, 6.0, 8.63], [2.02, 4.0, 9.95], [-2.02, 4.0, 9.95], [0.0, 0.0, 11.5], [0.0, 4.0, 11.5], [-0.0, 6.0, 13.05], [0.0, 2.0, 13.05], [2.0, 2.0, 14.34], [2.0, 6.0, 14.34], [2.0, 4.0, 15.64], [-2.0, 4.0, 15.64], [0.0, 0.0, 17.18], [0.0, 4.0, 17.18], [-0.0, 6.0, 18.73], [0.0, 2.0, 18.73], [2.0, 2.0, 20.03], [2.0, 6.0, 20.03], [2.0, 4.0, 21.32], [-2.0, 4.0, 21.32], [0.0, 0.01, 22.9], [-0.0, 4.06, 22.87], [-0.02, 6.02, 24.49], [-0.05, 2.06, 24.38], [1.92, 2.0, 25.69], [1.98, 5.98, 25.81], [2.14, 3.93, 27.14], [-2.48, 4.03, 26.97], [-0.23, 3.76, 27.82], [-4.0, 4.01, 6.97], [-4.0, 9.65, 7.27], [-4.0, 6.36, 7.27], [-2.0, 6.0, 8.63], [-2.0, 10.0, 8.63], [-1.98, 8.0, 9.95], [-6.02, 8.0, 9.95], [-4.0, 4.0, 11.5], [-4.0, 8.0, 11.5], [-4.0, 10.0, 13.05], [-4.0, 6.0, 13.05], [-2.0, 6.0, 14.34], [-2.0, 10.0, 14.34], [-2.0, 8.0, 15.64], [-6.0, 8.0, 15.64], [-4.0, 4.0, 17.18], [-4.0, 8.0, 17.18], [-4.0, 10.0, 18.73], [-4.0, 6.0, 18.73], [-2.0, 6.0, 20.03], [-2.0, 10.0, 20.03], [-2.0, 8.0, 21.32], [-6.0, 8.0, 21.32], [4.0, 12.0, 22.89], [-4.01, 8.03, 22.84], [-4.04, 9.99, 24.41], [-3.95, 6.05, 24.36], [-2.05, 6.08, 25.78], [-2.06, 9.97, 25.74], [-1.81, 8.08, 27.18], [-6.31, 8.01, 27.01], [-4.12, 8.65, 27.89], [4.0, 4.01, 6.97], [4.0, 9.65, 7.27], [4.0, 6.36, 7.27], [6.0, 6.0, 8.63], [6.0, 10.0, 8.63], [6.02, 8.0, 9.95], [1.98, 8.0, 9.95], [4.0, 4.0, 11.5], [4.0, 8.0, 11.5], [4.0, 10.0, 13.05], [4.0, 6.0, 13.05], [-2.0, 14.0, 14.34], [6.0, 10.0, 14.34], [6.0, 8.0, 15.64], [2.0, 8.0, 15.64], [4.0, 4.0, 17.18], [4.0, 8.0, 17.18], [4.0, 10.0, 18.73], [4.0, 6.0, 18.73], [-2.0, 14.0, 20.03], [6.0, 10.0, 20.03], [6.0, 8.0, 21.32], [2.0, 8.0, 21.32], [4.0, 4.0, 22.88], [4.0, 7.95, 22.84], [4.0, 9.93, 24.35], [3.96, 6.0, 24.42], [6.0, 6.06, 25.66], [5.95, 10.02, 25.68], [6.44, 8.04, 26.96], [1.9, 7.91, 27.23], [4.25, 7.5, 27.86], [-0.0, 8.01, 6.97], [-0.0, 13.65, 7.27], [-0.0, 10.36, 7.27], [2.0, 10.0, 8.63], [2.0, 14.0, 8.63], [2.02, 12.0, 9.95], [-2.02, 12.0, 9.95], [0.0, 8.0, 11.5], [-0.0, 12.0, 11.5], [0.0, 14.0, 13.05], [0.0, 10.0, 13.05], [2.0, 10.0, 14.34], [2.0, 14.0, 14.34], [2.0, 12.0, 15.64], [-2.0, 12.0, 15.64], [0.0, 8.0, 17.18], [-0.0, 12.0, 17.18], [0.0, 14.0, 18.73], [0.0, 10.0, 18.73], [2.0, 10.0, 20.03], [2.0, 14.0, 20.03], [2.0, 12.0, 21.32], [-2.0, 12.0, 21.32], [-0.0, 7.99, 22.91], [0.01, 11.95, 22.86], [0.07, 13.94, 24.44], [0.03, 9.99, 24.51], [2.14, 9.87, 25.78], [-5.85, 6.02, 25.74], [2.43, 11.93, 27.04], [-2.33, 12.05, 27.06], [0.06, 12.02, 26.84], [2.01, 13.06, 46.79], [-1.19, 11.47, 46.47], [2.01, 13.07, 44.41], [-0.41, 13.86, 43.51], [1.19, 10.66, 43.51], [-1.2, 11.46, 42.64], [2.0, 13.06, 40.55], [-1.2, 11.46, 40.2], [2.0, 13.06, 36.87], [-1.2, 11.46, 36.52], [2.0, 13.06, 34.43], [-0.37, 13.87, 33.56], [1.16, 10.68, 33.55], [-1.28, 11.5, 32.68], [1.92, 13.15, 30.8], [-1.21, 11.34, 30.26], [-1.19, 3.47, 46.79], [3.61, 9.87, 46.47], [-1.19, 3.47, 44.41], [-3.6, 4.26, 43.51], [5.99, 9.06, 43.51], [3.6, 9.86, 42.64], [-1.2, 3.47, 40.55], [3.6, 9.87, 40.2], [-1.2, 3.47, 36.87], [3.6, 9.87, 36.52], [-1.2, 3.47, 34.43], [-3.63, 4.27, 33.61], [5.98, 9.07, 33.51], [3.61, 9.96, 32.58], [-0.93, 3.4, 30.63], [3.37, 10.15, 30.15], [0.41, 8.27, 46.79], [-2.79, 6.67, 46.47], [0.41, 8.27, 44.41], [-2.01, 9.06, 43.51], [-0.41, 5.86, 43.51], [-2.8, 6.67, 42.64], [0.4, 8.27, 40.55], [-2.8, 6.67, 40.2], [0.4, 8.26, 36.87], [-2.8, 6.67, 36.52], [0.4, 8.26, 34.43], [-1.99, 9.01, 33.55], [-0.34, 5.86, 33.59], [-2.76, 6.59, 32.66], [0.38, 8.27, 30.86], [-2.63, 6.46, 30.24], [5.21, 6.67, 46.79], [2.01, 5.07, 46.47], [5.2, 6.67, 44.41], [2.79, 7.46, 43.51], [-3.61, 12.26, 43.51], [2.0, 5.07, 42.64], [5.2, 6.67, 40.55], [2.0, 5.07, 40.2], [5.2, 6.66, 36.87], [2.0, 5.07, 36.52], [5.2, 6.66, 34.43], [2.79, 7.53, 33.52], [-3.6, 12.27, 33.63], [2.06, 5.04, 32.69], [5.04, 6.78, 30.58], [2.07, 5.2, 30.26], [-4.39, 9.87, 46.79], [-7.59, 8.27, 46.47], [-4.39, 9.87, 44.41], [1.19, 2.66, 43.51], [-5.21, 7.46, 43.51], [-7.6, 8.27, 42.64], [-4.4, 9.87, 40.55], [-7.6, 8.27, 40.2], [-4.4, 9.86, 36.87], [-7.6, 8.27, 36.52], [-4.4, 9.86, 34.43], [1.19, 2.63, 33.54], [-5.21, 7.44, 33.49], [-7.65, 8.27, 32.62], [-4.36, 9.7, 30.55], [-7.66, 8.13, 30.08]], "relaxed_positions_A": [[-0.0, 0.01, 6.97], [-0.0, 5.65, 7.27], [-0.0, 2.36, 7.27], [2.0, 2.0, 8.63], [2.0, 6.0, 8.63], [2.02, 4.0, 9.95], [-2.02, 4.0, 9.95], [0.0, 0.0, 11.5], [0.0, 4.0, 11.5], [0.0, 6.0, 13.05], [0.0, 2.0, 13.05], [2.0, 2.0, 14.34], [2.0, 6.0, 14.34], [2.0, 4.0, 15.64], [-2.0, 4.0, 15.64], [0.0, 0.0, 17.18], [0.0, 4.0, 17.18], [0.0, 6.0, 18.73], [0.0, 2.0, 18.73], [2.0, 2.0, 20.03], [2.0, 6.0, 20.03], [2.0, 4.0, 21.32], [-2.0, 4.0, 21.32], [0.0, 0.01, 22.88], [-0.0, 4.06, 22.87], [-0.02, 6.02, 24.49], [-0.04, 2.04, 24.38], [1.92, 2.0, 25.69], [1.98, 5.97, 25.8], [2.14, 3.93, 27.13], [-2.46, 4.03, 26.97], [-0.23, 3.76, 27.85], [-4.0, 4.01, 6.97], [-4.0, 9.65, 7.27], [-4.0, 6.36, 7.27], [-2.0, 6.0, 8.63], [-2.0, 10.0, 8.63], [-1.98, 8.0, 9.95], [-6.02, 8.0, 9.95], [-4.0, 4.0, 11.5], [-4.0, 8.0, 11.5], [-4.0, 10.0, 13.05], [-4.0, 6.0, 13.05], [-2.0, 6.0, 14.34], [-2.0, 10.0, 14.34], [-2.0, 8.0, 15.64], [-6.0, 8.0, 15.64], [-4.0, 4.0, 17.18], [-4.0, 8.0, 17.18], [-4.0, 10.0, 18.73], [-4.0, 6.0, 18.73], [-2.0, 6.0, 20.03], [-2.0, 10.0, 20.03], [-2.0, 8.0, 21.32], [-6.0, 8.0, 21.32], [4.0, 12.0, 22.88], [-4.01, 8.03, 22.85], [-4.04, 10.0, 24.41], [-3.96, 6.04, 24.36], [-2.05, 6.08, 25.78], [-2.07, 9.97, 25.73], [-1.81, 8.08, 27.18], [-6.28, 8.02, 27.02], [-4.11, 8.7, 27.92], [4.0, 4.01, 6.97], [4.0, 9.65, 7.27], [4.0, 6.36, 7.27], [6.0, 6.0, 8.63], [6.0, 10.0, 8.63], [6.02, 8.0, 9.95], [1.98, 8.0, 9.95], [4.0, 4.0, 11.5], [4.0, 8.0, 11.5], [4.0, 10.0, 13.05], [4.0, 6.0, 13.05], [-2.0, 14.0, 14.34], [6.0, 10.0, 14.34], [6.0, 8.0, 15.64], [2.0, 8.0, 15.64], [4.0, 4.0, 17.18], [4.0, 8.0, 17.18], [4.0, 10.0, 18.73], [4.0, 6.0, 18.73], [-2.0, 14.0, 20.03], [6.0, 10.0, 20.03], [6.0, 8.0, 21.32], [2.0, 8.0, 21.32], [4.0, 4.0, 22.87], [3.99, 7.95, 22.84], [4.0, 9.94, 24.34], [3.97, 5.99, 24.42], [6.0, 6.06, 25.66], [5.94, 10.01, 25.67], [6.41, 8.05, 26.97], [1.89, 7.9, 27.23], [4.24, 7.48, 27.89], [-0.0, 8.01, 6.97], [-0.0, 13.65, 7.27], [-0.0, 10.36, 7.27], [2.0, 10.0, 8.63], [2.0, 14.0, 8.63], [2.02, 12.0, 9.95], [-2.02, 12.0, 9.95], [0.0, 8.0, 11.5], [0.0, 12.0, 11.5], [0.0, 14.0, 13.05], [0.0, 10.0, 13.05], [2.0, 10.0, 14.34], [2.0, 14.0, 14.34], [2.0, 12.0, 15.64], [-2.0, 12.0, 15.64], [0.0, 8.0, 17.18], [0.0, 12.0, 17.18], [0.0, 14.0, 18.73], [0.0, 10.0, 18.73], [2.0, 10.0, 20.03], [2.0, 14.0, 20.03], [2.0, 12.0, 21.32], [-2.0, 12.0, 21.32], [-0.0, 7.98, 22.9], [0.01, 11.96, 22.88], [0.07, 13.96, 24.44], [0.03, 9.99, 24.51], [2.13, 9.87, 25.78], [-5.85, 6.02, 25.75], [2.42, 11.93, 27.06], [-2.35, 12.05, 27.05], [0.05, 12.02, 26.86], [2.01, 13.07, 46.82], [-1.19, 11.47, 46.5], [2.01, 13.07, 44.44], [-0.4, 13.87, 43.54], [1.19, 10.67, 43.54], [-1.2, 11.47, 42.67], [2.0, 13.07, 40.58], [-1.2, 11.47, 40.22], [2.0, 13.07, 36.9], [-1.2, 11.47, 36.55], [2.0, 13.07, 34.46], [-0.37, 13.87, 33.58], [1.17, 10.68, 33.56], [-1.27, 11.49, 32.68], [1.94, 13.14, 30.8], [-1.19, 11.35, 30.27], [-1.19, 3.47, 46.82], [3.61, 9.87, 46.5], [-1.19, 3.47, 44.44], [-3.6, 4.27, 43.54], [5.99, 9.07, 43.54], [3.6, 9.87, 42.67], [-1.2, 3.47, 40.58], [3.6, 9.87, 40.22], [-1.2, 3.47, 36.9], [3.6, 9.87, 36.55], [-1.2, 3.47, 34.46], [-3.63, 4.27, 33.62], [5.99, 9.07, 33.53], [3.62, 9.95, 32.59], [-0.95, 3.39, 30.66], [3.41, 10.13, 30.15], [0.41, 8.27, 46.82], [-2.79, 6.67, 46.5], [0.41, 8.27, 44.44], [-2.0, 9.07, 43.54], [-0.41, 5.87, 43.54], [-2.8, 6.67, 42.67], [0.4, 8.27, 40.58], [-2.8, 6.67, 40.22], [0.4, 8.27, 36.9], [-2.8, 6.67, 36.55], [0.4, 8.27, 34.46], [-1.99, 9.02, 33.57], [-0.34, 5.86, 33.61], [-2.76, 6.59, 32.66], [0.39, 8.28, 30.86], [-2.64, 6.47, 30.24], [5.21, 6.67, 46.82], [2.01, 5.07, 46.5], [5.21, 6.67, 44.44], [2.8, 7.47, 43.54], [-3.61, 12.27, 43.54], [2.0, 5.07, 42.67], [5.2, 6.67, 40.58], [2.0, 5.07, 40.22], [5.2, 6.67, 36.9], [2.0, 5.07, 36.55], [5.2, 6.67, 34.46], [2.79, 7.53, 33.54], [-3.6, 12.28, 33.65], [2.06, 5.04, 32.69], [5.07, 6.75, 30.61], [2.07, 5.21, 30.27], [-4.39, 9.87, 46.82], [-7.59, 8.27, 46.5], [-4.39, 9.87, 44.44], [1.2, 2.67, 43.54], [-5.21, 7.47, 43.54], [-7.6, 8.27, 42.67], [-4.4, 9.87, 40.58], [-7.6, 8.27, 40.22], [-4.4, 9.87, 36.9], [-7.6, 8.27, 36.55], [-4.4, 9.87, 34.46], [1.2, 2.63, 33.56], [-5.21, 7.44, 33.5], [-7.65, 8.26, 32.62], [-4.36, 9.73, 30.59], [-7.66, 8.12, 30.08]], "largest_force_eV_per_A": 0.036}, "notes_on_the_results": {"warnings": ["AlInP₂'s bare levels, and so the dipole, are those of its partly filled plane, and may be far from a real surface's. So may the line-up, where the crystals hardly bond.", "The joined cell has rearranged, moving an atom of In in AlInP₂ by 1.7 Å, and another search could end elsewhere."]}, "run_times": ["structure search with the learned potential PET-MAD and D3 (208 atoms): 412 s on 16 vCPUs (AMD EPYC).", "r²SCAN+rVV10 potentials and edges of a bulk crystal in our DFT code, 2 runs (4 to 8 atoms): 5 to 6 s each on 16 vCPUs (AMD EPYC).", "HSE06 band edges of a bulk crystal in our DFT code, 2 runs (4 to 8 atoms): 7 to 8 s each on 16 vCPUs (AMD EPYC).", "r²SCAN+rVV10 relaxation of a slab in our DFT code, 3 runs (80 to 208 atoms): 95 to 465 s each on 16 vCPUs (AMD EPYC, Intel Xeon).", "r²SCAN+rVV10 single point of a slab in our DFT code, 3 runs (80 to 208 atoms): 46 to 246 s each on 16 vCPUs (AMD EPYC, Intel Xeon)."]}